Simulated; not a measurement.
{"material": "I-42m NiSi₃P₄(102) on F-43m BN(110)", "family": "junctions of semiconductors and insulators", "design": {"substrate": "BN F-43m", "film": "NiSi3P4", "fit": 1}, "method": "One abrupt interface between two stoichiometric slabs in vacuum, at 0 K, with the film strained to the substrate. Indices are on the axes of each space group's standard setting. Each crystal was relaxed beforehand in r²SCAN+rVV10 in VASP. The learned potential PET-MAD ranked its faces and endings, and with D3 chose the arrangement, and but for magnetic metals and some other magnets set the film's thinning and inner displacements and each slab's far face, which DFT holds as they are. r²SCAN+rVV10 in our DFT code (PAW, 480 eV, dipole correction) relaxed up to 6 Å on each side of the interface, and the same atoms of each slab alone, for up to three pairs of endings. The values are those of the pair with the highest work of separation less the cost of its two cuts, which is the potential's less what the bare slabs gain in DFT. Band edges are those of the unstrained bulk crystals in HSE06, plus any spin–orbit shift from r²SCAN in VASP, lined up by the atoms' potentials in each slab's middle, and followed to the interface along any field there.", "check_against_measurements": {"summary": "The valence offsets were compared with published measurements on 103 pairs, whatever face was measured, and the conduction offsets on 40, many of them derived from measured gaps. They were 0.91 and 0.93 eV off (root mean square). Half of the valence offsets were within 0.38 eV, but 19 missed by over 1 eV, and the worst by 3.9 eV. Sorted afterwards, those with a face that is said to be made neutral by a partly filled plane, or with a warning of a field, did no better than predicting no change, and those with a gap of over 6 eV were about 1.2 eV off. The work and the dipole are unchecked. About a fifth of the library was added after this comparison: most of its magnets, ordered alloys and semimetals, every crystal of over 24 atoms, and those with Pr, Nd or a noble gas.", "properties": {"valence offset": {"bar": "missed, with a mean error in a change of 0.92 eV, against a bar of 0.35 and 1.76 for predicting no change", "least_change_taken_as_resolved": "0.95 eV"}, "conduction offset": {"bar": "missed, with a mean error in a change of 0.70 eV, against a bar of 0.35 and 1.42 for predicting no change", "least_change_taken_as_resolved": "0.95 eV"}}}, "known_limit": "Our DFT code often warns that a k-mesh, which is shifted off Γ, lacks the crystal's symmetry. For 107 bulk crystals with that warning, the HSE06 gaps were within 0.1 eV of VASP's. Its effect on the slabs is untested.", "warnings": ["Nothing tests how far the two crystals would react in time, or whether this interface could be grown. Other faces, endings or oxygen contents can give very different values."], "caution": "Some of these results are doubtful; see the notes after them.", "substrate": {"formula": "BN", "space_group": "F-43m", "lattice_lengths_A": [3.611, 3.611, 3.611], "face": "(110)", "cells_in_the_ending": 1, "outer_planes_before_relaxing": "BN, BN at 1.3 Å, BN at 2.6 Å", "on_the_relaxed_bare_face": "each element's outermost atom lies at a depth of 0.0 Å for N and 0.2 Å for B", "hse06_gap_eV": 5.79, "r2scan_rvv10_gap_without_spin_orbit_coupling_eV": 4.96, "spin_orbit_coupling_included": false, "bare_ionisation_energy_eV": 7.95, "bare_electron_affinity_eV": 2.16}, "film": {"formula": "NiSi3P4", "space_group": "I-42m", "lattice_lengths_A": [5.155, 5.155, 10.338], "face": "(102)", "cells_in_the_ending": 1, "outer_planes_before_relaxing": "NiSi₃P₄, NiSi₃P₄ at 1.9 Å", "on_the_relaxed_bare_face": "each element's outermost atom lies at a depth of 0.0 Å for P, 1.3 Å for Si and 1.3 Å for Ni", "note": "The lattice lengths are the unstrained crystal's, and the bare levels the strained film's.", "hse06_gap_eV": 0.91, "r2scan_rvv10_gap_without_spin_orbit_coupling_eV": 0.42, "spin_orbit_coupling_included": false, "bare_ionisation_energy_eV": 5.48, "bare_electron_affinity_eV": 4.56}, "fit": "1 cell of NiSi₃P₄(102) on 8 of BN(110), with [010] along [1-10], in 73.7 Å² and 280 atoms; the film is strained by −0.9% and −1.1% in the plane and +0.8% along its normal", "values": {"valence_offset_eV": 2.75, "conduction_offset_eV": -2.13, "work_of_separation_J_per_m2": 0.93, "shortest_distance_across_A": 1.88, "interface_dipole_eV": 0.27, "alignment": "straddling (type I), with the lower conduction edge in NiSi₃P₄ and the higher valence edge in NiSi₃P₄"}, "standard_errors": {}, "definitions": {"valence_offset_eV": "The film's valence edge less the substrate's.", "conduction_offset_eV": "The film's conduction edge less the substrate's.", "work_of_separation_J_per_m2": "The energy to part the interface into two relaxed slabs, with the film still strained.", "shortest_distance_across_A": "The shortest distance between an atom of the substrate and one of the film.", "interface_dipole_eV": "How far joining raises the film's levels against the substrate's, from where a common vacuum level puts them."}, "search": ["the learned potential PET-MAD, with D3's dispersion, relaxed 32 placings, and has a work of separation of 1.00 J/m² for this one", "BN ends, before relaxing and in one cell of its face, in BN, BN at 1.3 Å, BN at 2.6 Å", "NiSi₃P₄ ends, before relaxing and in one cell of its face, in NiSi₃P₄, NiSi₃P₄ at 1.9 Å"], "other_endings": [], "bonding": "shortest distance across 1.88 Å (Si–N, the film's atom first); contacts within 1.17 times their covalent radii and 0.7 Å of both atoms' shortest: Si–N 4.1 per nm² at 1.88–1.89 Å, Ni–N 1.4 per nm² at 1.96 Å, P–B 5.4 per nm² at 2.02–2.05 Å", "structure": {"cell_A": [[5.106, 0.0, 0.0], [0.0, 14.442, 0.0], [0.0, 0.0, 50.4]], "symbols": "B N B N B N B N B N B N B N B N B N B N B N B N B N B N B N B N B N B N B N B N B N B N B N B N B N B N B N B N B N B N B N B N B N B N B N B N B N B N B N B N B N B N B N B N B N B N B N B N B N B N B N B N B N B N B N B N B N B N B N B N B N B N B N B N B N B N B N B N B N B N B N B N B N B N B N B N B N B N B N B N B N B N B N B N B N B N B N B N P P Ni Si Si Si P P P P Ni Si Si Si P P P P Ni Si Si Si P P P P Ni Si Si Si P P P P Ni Si Si Si P P P P Ni Si Si Si P P P P Ni Si Si Si P P P P Ni Si Si Si P P P P Ni Si Si Si P P P P Ni Si Si Si P P P P Ni Si Si Si P P P P Ni Si Si Si P P P P Ni Si Si Si P P", "substrate_atoms": 176, "positions_from_the_learned_potential_A": [[5.11, 3.42, 6.78], [1.28, 2.76, 6.56], [1.28, 1.8, 7.78], [5.11, 0.92, 7.8], [0.0, 14.44, 9.12], [1.28, 2.71, 9.11], [1.28, 1.81, 10.38], [0.0, 0.9, 10.38], [0.0, 3.61, 11.65], [1.28, 2.71, 11.65], [1.28, 1.81, 12.93], [0.0, 0.9, 12.93], [0.0, 0.0, 14.2], [1.28, 2.71, 14.2], [1.28, 1.81, 15.48], [0.0, 0.9, 15.48], [5.1, 14.44, 16.71], [1.27, 2.71, 16.77], [1.28, 1.8, 18.03], [5.1, 0.94, 18.04], [5.05, 14.29, 19.02], [1.24, 2.76, 19.32], [5.11, 7.03, 6.78], [1.28, 6.38, 6.56], [1.28, 5.41, 7.78], [5.11, 4.53, 7.8], [0.0, 3.61, 9.12], [1.28, 6.32, 9.11], [1.28, 5.42, 10.38], [0.0, 4.51, 10.38], [0.0, 7.22, 11.65], [1.28, 6.32, 11.65], [1.28, 5.42, 12.93], [0.0, 4.51, 12.93], [0.0, 3.61, 14.2], [1.28, 6.32, 14.2], [1.28, 5.42, 15.48], [0.0, 4.51, 15.48], [5.1, 3.61, 16.72], [1.28, 6.32, 16.75], [1.29, 5.4, 18.01], [0.0, 4.53, 18.02], [5.06, 3.46, 19.03], [1.29, 6.36, 19.21], [5.11, 10.64, 6.78], [1.28, 9.99, 6.56], [1.28, 9.02, 7.78], [5.11, 8.14, 7.8], [0.0, 7.22, 9.12], [1.28, 9.93, 9.11], [1.28, 9.03, 10.38], [0.0, 8.12, 10.38], [0.0, 10.83, 11.65], [1.28, 9.93, 11.65], [1.28, 9.03, 12.93], [0.0, 8.12, 12.93], [0.0, 7.22, 14.2], [1.28, 9.93, 14.2], [1.28, 9.03, 15.48], [0.0, 8.12, 15.48], [5.1, 7.21, 16.72], [1.27, 9.93, 16.77], [1.28, 9.0, 18.04], [0.0, 8.14, 18.04], [0.0, 7.04, 19.05], [1.24, 9.98, 19.32], [5.11, 14.25, 6.78], [1.28, 13.6, 6.56], [1.28, 12.63, 7.78], [5.11, 11.76, 7.8], [0.0, 10.83, 9.12], [1.28, 13.54, 9.11], [1.28, 12.64, 10.38], [0.0, 11.73, 10.38], [0.0, 0.0, 11.65], [1.28, 13.54, 11.65], [1.28, 12.64, 12.93], [0.0, 11.73, 12.93], [0.0, 10.83, 14.2], [1.28, 13.54, 14.2], [1.28, 12.64, 15.48], [0.0, 11.73, 15.48], [5.1, 10.82, 16.72], [1.28, 13.55, 16.77], [1.28, 12.62, 18.02], [5.1, 11.77, 18.05], [5.06, 10.66, 19.03], [1.24, 13.61, 19.32], [2.55, 3.42, 6.78], [3.83, 2.76, 6.56], [3.83, 1.8, 7.78], [2.55, 0.92, 7.8], [2.55, 14.44, 9.12], [3.83, 2.71, 9.11], [3.83, 1.81, 10.38], [2.55, 0.9, 10.38], [2.55, 3.61, 11.65], [3.83, 2.71, 11.65], [3.83, 1.81, 12.93], [2.55, 0.9, 12.93], [2.55, 0.0, 14.2], [3.83, 2.71, 14.2], [3.83, 1.81, 15.48], [2.55, 0.9, 15.48], [2.55, 0.01, 16.74], [3.83, 2.71, 16.75], [3.82, 1.83, 18.04], [2.55, 0.94, 18.06], [2.61, 14.43, 19.26], [3.84, 2.76, 19.27], [2.55, 7.03, 6.78], [3.83, 6.38, 6.56], [3.83, 5.41, 7.78], [2.55, 4.53, 7.8], [2.55, 3.61, 9.12], [3.83, 6.32, 9.11], [3.83, 5.42, 10.38], [2.55, 4.51, 10.38], [2.55, 7.22, 11.65], [3.83, 6.32, 11.65], [3.83, 5.42, 12.93], [2.55, 4.51, 12.93], [2.55, 3.61, 14.2], [3.83, 6.32, 14.2], [3.83, 5.42, 15.48], [2.55, 4.51, 15.48], [2.55, 3.62, 16.75], [3.83, 6.32, 16.75], [3.83, 5.42, 18.04], [2.56, 4.53, 18.04], [2.6, 3.61, 19.3], [3.87, 6.34, 19.26], [2.55, 10.64, 6.78], [3.83, 9.99, 6.56], [3.83, 9.02, 7.78], [2.55, 8.14, 7.8], [2.55, 7.22, 9.12], [3.83, 9.93, 9.11], [3.83, 9.03, 10.38], [2.55, 8.12, 10.38], [2.55, 10.83, 11.65], [3.83, 9.93, 11.65], [3.83, 9.03, 12.93], [2.55, 8.12, 12.93], [2.55, 7.22, 14.2], [3.83, 9.93, 14.2], [3.83, 9.03, 15.48], [2.55, 8.12, 15.48], [2.56, 7.22, 16.75], [3.83, 9.94, 16.75], [3.82, 9.03, 18.04], [2.56, 8.15, 18.06], [2.6, 7.16, 19.28], [3.84, 9.98, 19.27], [2.55, 14.25, 6.78], [3.83, 13.6, 6.56], [3.83, 12.63, 7.78], [2.55, 11.76, 7.8], [2.55, 10.83, 9.12], [3.83, 13.54, 9.11], [3.83, 12.64, 10.38], [2.55, 11.73, 10.38], [2.55, 0.0, 11.65], [3.83, 13.54, 11.65], [3.83, 12.64, 12.93], [2.55, 11.73, 12.93], [2.55, 10.83, 14.2], [3.83, 13.54, 14.2], [3.83, 12.64, 15.48], [2.55, 11.73, 15.48], [2.55, 10.84, 16.75], [3.83, 13.54, 16.75], [3.82, 12.65, 18.03], [2.55, 11.77, 18.06], [2.6, 10.83, 19.31], [3.84, 13.59, 19.26], [2.42, 4.3, 43.07], [2.52, 11.41, 43.26], [1.71, 13.29, 42.54], [1.72, 6.34, 42.43], [1.54, 2.51, 41.96], [1.76, 9.47, 42.51], [2.31, 0.82, 43.17], [2.34, 7.85, 43.84], [5.07, 13.26, 41.34], [4.89, 6.29, 41.29], [3.3, 7.88, 41.51], [3.53, 0.48, 41.38], [3.65, 11.49, 41.39], [3.7, 4.36, 41.26], [4.89, 9.53, 41.32], [4.7, 2.41, 41.02], [2.43, 7.92, 39.49], [2.39, 0.67, 39.42], [1.21, 2.49, 39.57], [1.07, 9.7, 39.47], [1.06, 6.15, 39.43], [1.16, 13.25, 39.43], [2.36, 4.31, 39.41], [2.5, 11.44, 39.38], [5.04, 2.48, 37.68], [4.95, 9.77, 37.62], [3.69, 11.5, 37.6], [3.71, 4.28, 37.6], [3.7, 0.67, 37.6], [3.7, 7.89, 37.6], [4.95, 13.23, 37.58], [5.04, 6.08, 37.53], [2.48, 11.5, 35.84], [2.4, 4.35, 35.78], [1.14, 6.08, 35.76], [1.16, 13.3, 35.76], [1.15, 9.69, 35.76], [1.14, 2.47, 35.76], [2.4, 7.81, 35.74], [2.48, 0.66, 35.69], [5.04, 6.08, 34.0], [4.95, 13.37, 33.94], [3.69, 0.66, 33.92], [3.71, 7.88, 33.92], [3.7, 4.27, 33.92], [3.7, 11.49, 33.92], [4.95, 2.39, 33.9], [5.04, 9.68, 33.85], [2.48, 0.66, 32.16], [2.4, 7.95, 32.1], [1.14, 9.68, 32.08], [1.16, 2.46, 32.08], [1.15, 13.29, 32.08], [1.14, 6.07, 32.08], [2.4, 11.41, 32.06], [2.48, 4.26, 32.01], [5.04, 9.68, 30.32], [4.95, 2.53, 30.26], [3.69, 4.26, 30.24], [3.71, 11.48, 30.24], [3.7, 7.87, 30.24], [3.7, 0.65, 30.24], [4.95, 5.99, 30.22], [5.04, 13.28, 30.17], [2.48, 4.26, 28.48], [2.4, 11.55, 28.42], [1.14, 13.28, 28.4], [1.16, 6.06, 28.4], [1.15, 2.45, 28.4], [1.14, 9.67, 28.4], [2.4, 0.57, 28.38], [2.48, 7.86, 28.33], [5.04, 13.28, 26.64], [4.95, 6.13, 26.58], [3.69, 7.86, 26.56], [3.71, 0.64, 26.56], [3.7, 11.47, 26.56], [3.7, 4.25, 26.56], [4.95, 9.59, 26.54], [5.04, 2.44, 26.49], [2.48, 7.9, 24.83], [2.39, 0.72, 24.74], [1.12, 2.44, 24.71], [1.11, 9.66, 24.68], [1.19, 6.06, 24.76], [1.15, 13.28, 24.72], [2.38, 4.16, 24.73], [2.45, 11.45, 24.69], [5.01, 2.49, 22.95], [4.88, 9.73, 22.85], [3.73, 11.49, 23.01], [3.66, 4.27, 22.89], [3.81, 0.64, 22.99], [3.67, 7.86, 22.93], [4.96, 13.19, 22.87], [4.99, 6.05, 22.91], [2.54, 11.48, 21.23], [2.29, 4.41, 21.16], [0.88, 6.06, 21.06], [1.26, 13.23, 21.12], [1.27, 9.67, 21.14], [1.23, 2.49, 21.15], [2.31, 7.78, 21.2], [2.47, 0.66, 21.2]], "relaxed_positions_A": [[5.11, 3.42, 6.78], [1.28, 2.76, 6.56], [1.28, 1.8, 7.78], [5.11, 0.92, 7.8], [0.0, 14.44, 9.12], [1.28, 2.71, 9.11], [1.28, 1.81, 10.38], [0.0, 0.9, 10.38], [0.0, 3.61, 11.65], [1.28, 2.71, 11.65], [1.28, 1.81, 12.93], [0.0, 0.9, 12.93], [0.0, 0.0, 14.2], [1.28, 2.71, 14.2], [1.28, 1.81, 15.48], [0.0, 0.9, 15.48], [5.1, 14.44, 16.73], [1.28, 2.7, 16.77], [1.28, 1.79, 18.06], [5.11, 0.92, 18.04], [5.07, 14.29, 19.06], [1.24, 2.75, 19.33], [5.11, 7.03, 6.78], [1.28, 6.38, 6.56], [1.28, 5.41, 7.78], [5.11, 4.53, 7.8], [0.0, 3.61, 9.12], [1.28, 6.32, 9.11], [1.28, 5.42, 10.38], [0.0, 4.51, 10.38], [0.0, 7.22, 11.65], [1.28, 6.32, 11.65], [1.28, 5.42, 12.93], [0.0, 4.51, 12.93], [0.0, 3.61, 14.2], [1.28, 6.32, 14.2], [1.28, 5.42, 15.48], [0.0, 4.51, 15.48], [5.1, 3.6, 16.73], [1.28, 6.31, 16.75], [1.29, 5.39, 18.05], [0.0, 4.51, 18.02], [5.06, 3.47, 19.07], [1.27, 6.34, 19.22], [5.11, 10.64, 6.78], [1.28, 9.99, 6.56], [1.28, 9.02, 7.78], [5.11, 8.14, 7.8], [0.0, 7.22, 9.12], [1.28, 9.93, 9.11], [1.28, 9.03, 10.38], [0.0, 8.12, 10.38], [0.0, 10.83, 11.65], [1.28, 9.93, 11.65], [1.28, 9.03, 12.93], [0.0, 8.12, 12.93], [0.0, 7.22, 14.2], [1.28, 9.93, 14.2], [1.28, 9.03, 15.48], [0.0, 8.12, 15.48], [5.11, 7.21, 16.74], [1.28, 9.92, 16.77], [1.29, 8.99, 18.06], [0.0, 8.13, 18.05], [-0.01, 7.02, 19.1], [1.25, 9.96, 19.34], [5.11, 14.25, 6.78], [1.28, 13.6, 6.56], [1.28, 12.63, 7.78], [5.11, 11.76, 7.8], [0.0, 10.83, 9.12], [1.28, 13.54, 9.11], [1.28, 12.64, 10.38], [0.0, 11.73, 10.38], [0.0, 0.0, 11.65], [1.28, 13.54, 11.65], [1.28, 12.64, 12.93], [0.0, 11.73, 12.93], [0.0, 10.83, 14.2], [1.28, 13.54, 14.2], [1.28, 12.64, 15.48], [0.0, 11.73, 15.48], [5.1, 10.81, 16.73], [1.27, 13.54, 16.76], [1.28, 12.62, 18.05], [5.11, 11.74, 18.05], [5.07, 10.65, 19.07], [1.25, 13.59, 19.31], [2.55, 3.42, 6.78], [3.83, 2.76, 6.56], [3.83, 1.8, 7.78], [2.55, 0.92, 7.8], [2.55, 14.44, 9.12], [3.83, 2.71, 9.11], [3.83, 1.81, 10.38], [2.55, 0.9, 10.38], [2.55, 3.61, 11.65], [3.83, 2.71, 11.65], [3.83, 1.81, 12.93], [2.55, 0.9, 12.93], [2.55, 0.0, 14.2], [3.83, 2.71, 14.2], [3.83, 1.81, 15.48], [2.55, 0.9, 15.48], [2.56, 0.0, 16.76], [3.82, 2.7, 16.74], [3.82, 1.82, 18.07], [2.56, 0.92, 18.06], [2.62, 14.4, 19.28], [3.85, 2.75, 19.28], [2.55, 7.03, 6.78], [3.83, 6.38, 6.56], [3.83, 5.41, 7.78], [2.55, 4.53, 7.8], [2.55, 3.61, 9.12], [3.83, 6.32, 9.11], [3.83, 5.42, 10.38], [2.55, 4.51, 10.38], [2.55, 7.22, 11.65], [3.83, 6.32, 11.65], [3.83, 5.42, 12.93], [2.55, 4.51, 12.93], [2.55, 3.61, 14.2], [3.83, 6.32, 14.2], [3.83, 5.42, 15.48], [2.55, 4.51, 15.48], [2.56, 3.61, 16.76], [3.83, 6.32, 16.74], [3.82, 5.41, 18.05], [2.55, 4.5, 18.04], [2.61, 3.59, 19.32], [3.85, 6.32, 19.24], [2.55, 10.64, 6.78], [3.83, 9.99, 6.56], [3.83, 9.02, 7.78], [2.55, 8.14, 7.8], [2.55, 7.22, 9.12], [3.83, 9.93, 9.11], [3.83, 9.03, 10.38], [2.55, 8.12, 10.38], [2.55, 10.83, 11.65], [3.83, 9.93, 11.65], [3.83, 9.03, 12.93], [2.55, 8.12, 12.93], [2.55, 7.22, 14.2], [3.83, 9.93, 14.2], [3.83, 9.03, 15.48], [2.55, 8.12, 15.48], [2.55, 7.22, 16.76], [3.83, 9.93, 16.75], [3.83, 9.02, 18.07], [2.56, 8.14, 18.06], [2.6, 7.13, 19.28], [3.85, 9.96, 19.28], [2.55, 14.25, 6.78], [3.83, 13.6, 6.56], [3.83, 12.63, 7.78], [2.55, 11.76, 7.8], [2.55, 10.83, 9.12], [3.83, 13.54, 9.11], [3.83, 12.64, 10.38], [2.55, 11.73, 10.38], [2.55, 0.0, 11.65], [3.83, 13.54, 11.65], [3.83, 12.64, 12.93], [2.55, 11.73, 12.93], [2.55, 10.83, 14.2], [3.83, 13.54, 14.2], [3.83, 12.64, 15.48], [2.55, 11.73, 15.48], [2.56, 10.83, 16.76], [3.83, 13.54, 16.75], [3.82, 12.63, 18.06], [2.54, 11.75, 18.06], [2.61, 10.81, 19.32], [3.86, 13.56, 19.27], [2.44, 4.3, 43.14], [2.53, 11.41, 43.33], [1.73, 13.29, 42.61], [1.74, 6.34, 42.5], [1.56, 2.52, 42.03], [1.77, 9.47, 42.58], [2.32, 0.83, 43.24], [2.35, 7.85, 43.91], [5.08, 13.27, 41.41], [4.91, 6.29, 41.36], [3.31, 7.88, 41.58], [3.55, 0.48, 41.45], [3.67, 11.49, 41.46], [3.72, 4.36, 41.33], [4.9, 9.53, 41.39], [4.71, 2.41, 41.09], [2.45, 7.92, 39.56], [2.41, 0.67, 39.49], [1.23, 2.49, 39.64], [1.09, 9.7, 39.54], [1.08, 6.15, 39.5], [1.17, 13.25, 39.5], [2.38, 4.31, 39.48], [2.51, 11.44, 39.45], [5.05, 2.48, 37.75], [4.96, 9.77, 37.69], [3.71, 11.5, 37.67], [3.73, 4.28, 37.67], [3.72, 0.67, 37.67], [3.71, 7.89, 37.67], [4.97, 13.23, 37.65], [5.05, 6.08, 37.6], [2.5, 11.5, 35.91], [2.41, 4.35, 35.85], [1.16, 6.08, 35.83], [1.17, 13.3, 35.83], [1.16, 9.69, 35.83], [1.16, 2.47, 35.83], [2.41, 7.81, 35.81], [2.5, 0.66, 35.76], [5.05, 6.08, 34.07], [4.96, 13.37, 34.01], [3.71, 0.66, 33.99], [3.73, 7.88, 33.99], [3.72, 4.27, 33.99], [3.71, 11.5, 33.99], [4.97, 2.39, 33.97], [5.05, 9.68, 33.92], [2.5, 0.66, 32.23], [2.41, 7.95, 32.17], [1.16, 9.68, 32.15], [1.17, 2.46, 32.15], [1.16, 13.29, 32.15], [1.16, 6.07, 32.15], [2.41, 11.41, 32.13], [2.5, 4.26, 32.08], [5.05, 9.68, 30.39], [4.96, 2.53, 30.33], [3.71, 4.26, 30.31], [3.73, 11.48, 30.31], [3.72, 7.87, 30.31], [3.71, 0.65, 30.31], [4.97, 5.99, 30.29], [5.05, 13.28, 30.24], [2.5, 4.26, 28.55], [2.41, 11.55, 28.49], [1.16, 13.28, 28.47], [1.17, 6.06, 28.47], [1.16, 2.45, 28.47], [1.16, 9.68, 28.47], [2.41, 0.57, 28.45], [2.5, 7.86, 28.4], [5.05, 13.28, 26.71], [4.96, 6.13, 26.65], [3.71, 7.86, 26.63], [3.73, 0.64, 26.63], [3.72, 11.47, 26.63], [3.71, 4.25, 26.63], [4.97, 9.59, 26.61], [5.05, 2.44, 26.56], [2.49, 7.89, 24.88], [2.42, 0.71, 24.8], [1.15, 2.44, 24.78], [1.13, 9.66, 24.75], [1.18, 6.05, 24.82], [1.18, 13.27, 24.8], [2.42, 4.16, 24.78], [2.49, 11.44, 24.73], [5.04, 2.45, 23.03], [4.91, 9.72, 22.91], [3.72, 11.46, 22.99], [3.7, 4.25, 22.91], [3.83, 0.6, 23.01], [3.71, 7.82, 22.96], [4.98, 13.15, 22.94], [5.02, 6.02, 22.94], [2.52, 11.48, 21.23], [2.31, 4.36, 21.18], [1.0, 6.05, 21.14], [1.22, 13.22, 21.14], [1.3, 9.64, 21.2], [1.22, 2.44, 21.19], [2.39, 7.76, 21.2], [2.48, 0.62, 21.21]], "largest_force_eV_per_A": 0.165}, "notes_on_the_results": {"warnings": ["Alone, the slab of NiSi₃P₄ has states deep in its gap, as a face that isn't fully reconstructed does. Its bare levels, the dipole and the work may therefore be far from a real surface's, and so may the line-up where the crystals hardly bond.", "The joined cell has next to no gap in r²SCAN, so the offsets depend on how the states there are filled."]}, "run_times": ["structure search with the learned potential PET-MAD and D3 (280 atoms): 1,174 s on 16 vCPUs (AMD EPYC).", "r²SCAN+rVV10 potentials and edges of a bulk crystal in our DFT code, 2 runs (2 to 8 atoms): 5 to 7 s each on 16 vCPUs (AMD EPYC, Intel Xeon).", "HSE06 band edges of a bulk crystal in our DFT code, 2 runs (2 to 8 atoms): 6 to 8 s each on 16 vCPUs (AMD EPYC).", "r²SCAN+rVV10 relaxation of a slab in our DFT code, 3 runs (104 to 280 atoms): 185 to 2,623 s each on 16 vCPUs (AMD EPYC, Intel Xeon).", "r²SCAN+rVV10 single point of a slab in our DFT code, 3 runs (104 to 280 atoms): 52 to 234 s each on 16 vCPUs (AMD EPYC, Intel Xeon)."]}